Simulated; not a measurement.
{"formula": "Y4AlSi3", "space_group": "Pmm2", "property": "orbital make-up of the electronic states", "method": {"name": "r²SCAN, with Löwdin's projections of the states", "program": "our DFT code", "known_error": "In our tests on 61 crystals, our DFT code and VASP agreed within 0.05 eV on a centre and 1 point on a share nine times in ten, but another choice of orbitals often changes a share by 10 to 60% of itself, and typically moves a centre by 0.1 eV, or by 0.3 for an early metal's d and 0.7 for a metal's p."}, "notes": ["Our DFT code projects the states on free atoms' orbitals, made orthogonal by Löwdin's method, and our own script averages over energy, so counts and shares are approximate.", "A shell's centre is the mean energy of the middle 80% of its filled states, over all its element's atoms, and its marks are the means around their 10% and 90% points. Its count includes its share of the bonds, so a formally empty shell has one too.", "Energies are from the Fermi level, and states are counted down to −17 eV. A shell may have gaps between its marks, so its centre is a mean and needn't be a level. Weight in a distant band can pull a mark far out, and the centre too.", "Densities of states are of both spins, and are converged to about 5%, except beside narrow peaks and in dips. Those at the Fermi level are averaged over about 0.1 eV, so beside a steep edge they take in its tail.", "The rest of the states lies in shells that aren't named, such as most elements' outer s, or in no orbital, as between the atoms. Most metals' empty p shells aren't projected on, so their neighbours' counts and shares take in part of that weight.", "The d shell of Y is wide enough to take in part of the neighbours' states, so its weight in the filled states and at the Fermi level can be too high."], "values": {"filled_shells": {"Y 4d": {"electrons_per_atom": 2.1, "centre_eV": -1.88, "lower_mark_eV": -6.1, "upper_mark_eV": -0.2}, "Al 3p": {"electrons_per_atom": 2.3, "centre_eV": -2.23, "lower_mark_eV": -6.8, "upper_mark_eV": -0.6}, "Si 3p": {"electrons_per_atom": 3.0, "centre_eV": -2.84, "lower_mark_eV": -5.8, "upper_mark_eV": -1.2}}, "states_at_the_fermi_level_per_eV_per_atom": 0.57, "mean_states_per_eV_per_atom_in_ranges_from_the_fermi_level": {"−1.5 to 0 eV": 0.54, "−0.3 to 0 eV": 0.57, "0 to 0.3 eV": 0.56, "0 to 1.5 eV": 0.47}, "shares_at_the_fermi_level_percent": {"Y 4d": 76, "Si 3p": 10, "Al 3p": 7, "the rest": 7}, "states_at_the_fermi_level_per_eV_per_atom_of_its_element": {"Y 4d": 0.88, "Al 3p": 0.3, "Si 3p": 0.16}}, "structure": {"cell": {"a": 3.907, "b": 4.321, "c": 10.711}, "sites": [["Y", "1a", 0, 0, 0], ["Y", "1b", 0, 0.5, 0.4927], ["Y", "1c", 0.5, 0, 0.2754], ["Y", "1d", 0.5, 0.5, 0.7799], ["Al", "1a", 0, 0, 0.7076], ["Si", "1b", 0, 0.5, 0.213], ["Si", "1c", 0.5, 0, 0.5574], ["Si", "1d", 0.5, 0.5, 0.064]], "relaxed_in": "r²SCAN", "starting_structure": "a guess, made by putting other elements into a structure that a learned potential had relaxed, and scaling its cell"}, "ground_state": {"method": "r²SCAN", "program": "our DFT code", "energy_above_hull_meV_per_atom": 8, "magnetic_order": "none"}, "notes_on_the_results": {"notes": ["Within 1.5 eV of the Fermi level the density of states, per eV and atom and averaged over about 0.1 eV, is highest (0.82) at the lower end of that range. Within 1.5 eV of the Fermi level it is lowest (0.35) at +1.15 eV."]}, "run_times": {"this_property": ["Our DFT code, r²SCAN single point with density of states (8 atoms, 288 k-points, 1,530-point k-mesh for the density of states): 28 s on 16 vCPUs (AMD EPYC)."]}}